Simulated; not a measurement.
{"formula": "CsAcHgSe3", "space_group": "Cmcm", "property": "orbital make-up of the electronic states", "method": {"name": "r²SCAN+rVV10, with Löwdin's projections of the states", "program": "our DFT code", "known_error": "In our tests on 61 crystals, our DFT code and VASP agreed within 0.05 eV on a centre and 1 point on a share nine times in ten, but another choice of orbitals often changes a share by 10 to 60% of itself, and typically moves a centre by 0.1 eV, or by 0.3 for an early metal's d and 0.7 for a metal's p."}, "notes": ["Our DFT code projects the states on free atoms' orbitals, made orthogonal by Löwdin's method, and our own script averages over energy, so counts and shares are approximate.", "A shell's centre is the mean energy of the middle 80% of its filled states, over all its element's atoms, and its marks are the means around their 10% and 90% points. Its count includes its share of the bonds, so a formally empty shell has one too.", "Energies are from the valence-band top, and states are counted down to −12 eV, or −17 for Cs 5p, Hg 5d, Ac 6d and Se 4p. A shell may have gaps between its marks, so its centre is a mean and needn't be a level. Weight in a distant band can pull a mark far out, and the centre too.", "The shares of the highest filled and the lowest empty state are means over any states that are degenerate with them. Those within 0.3 eV can differ, since a flatter band nearby can outweigh that state.", "The empty d shell of Cs isn't projected on, so the other atoms' shares take in part of that weight.", "The d shell of Ac is wide enough to take in part of the neighbours' states, so its weight in the filled states can be too high.", "The f shell of Ac is empty in the free atom, so its count is mixed in from other states, and its weight in the filled states depends much on the projection.", "These states are calculated without spin–orbit coupling, which would split Cs 5p, Hg 5d and Se 4p.", "The remaining notes are on the crystal's structure and ground state.", "The gap in r²SCAN+rVV10 is typically 20 to 30% too narrow, by our tests.", "With spin–orbit coupling a gap in r²SCAN+rVV10 is usually too narrow, so it needn't be nearer the real one than the gap without."], "caution": "Some of these results are doubtful; see the notes after them.", "structure": {"cell": {"a": 4.535, "b": 15.57, "c": 11.778}, "sites": [["Cs", "4c", 0, 0.2585, 0.25], ["Hg", "4c", 0, 0.5473, 0.25], ["Ac", "4a", 0, 0, 0], ["Se", "4c", 0, 0.939, 0.25], ["Se", "8f", 0, 0.3692, 0.5572]], "relaxed_in": "r²SCAN+rVV10", "starting_structure": "a guess, made by putting other elements into another crystal's structure, and relaxing or resizing it with learned potentials"}, "values": {"filled_shells": {"Cs 5p": {"electrons_per_atom": 6.0, "centre_eV": -7.65, "lower_mark_eV": -7.8, "upper_mark_eV": -7.4}, "Hg 5d": {"electrons_per_atom": 9.9, "centre_eV": -6.28, "lower_mark_eV": -6.4, "upper_mark_eV": -5.6}, "Ac 6d": {"electrons_per_atom": 1.9, "centre_eV": null, "lower_mark_eV": null, "upper_mark_eV": -0.8}, "Ac 5f": {"electrons_per_atom": 0.5, "centre_eV": -2.14, "lower_mark_eV": -10.3, "upper_mark_eV": -0.2}, "Se 4p": {"electrons_per_atom": 4.8, "centre_eV": -1.21, "lower_mark_eV": -3.6, "upper_mark_eV": -0.3}}, "shares_within_0.3_eV_of_the_valence_band_top_percent": {"Se 4p": 88, "Ac 5f": 5, "Hg 5d": 3, "Ac 6d": 1, "the rest": 3}, "shares_within_0.3_eV_of_the_conduction_band_bottom_percent": {"Se 4p": 32, "Ac 6d": 5, "the rest": 63}, "shares_of_the_highest_filled_state_percent": {"Se 4p": 88, "Ac 5f": 8, "Hg 5d": 3, "the rest": 2}, "shares_of_the_lowest_empty_state_percent": {"Se 4p": 27, "Ac 6d": 5, "the rest": 68}}, "ground_state": {"method": "r²SCAN+rVV10", "program": "our DFT code", "energy_above_hull_meV_per_atom": 0, "magnetic_order": "none"}, "notes_on_the_results": {"notes": ["Part of Ac 6d lies far down, among the s bands, which pull its lower mark down to −11.7 eV, and can pull its centre too, which comes out at −3.13 eV, so neither is given as a value.", "The highest energy at which Cs 5p holds most of the states is −7.45 eV, and the next band begins 1.00 eV above that.", "The rest of the states lies in shells that aren't named, such as most elements' outer s, or in no orbital, as between the atoms. At the conduction-band bottom it is so large that the named shells are a poor description. Most metals' empty p shells aren't projected on, so their neighbours' counts and shares take in part of that weight."]}, "run_times": {"this_property": ["Our DFT code, r²SCAN+rVV10 single point with density of states (12 atoms, 108 k-points, 845-point k-mesh for the density of states): 42 s on 16 vCPUs (AMD EPYC)."]}}